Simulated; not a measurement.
{"formula": "Na3PSe3S", "space_group": "R3c", "property": "effective masses", "method": {"name": "r²SCAN without spin–orbit coupling or phonons, as the bare bands' conductivity masses, averaged over each edge's carriers at 300 K", "program": "The DFT code and BoltzTraP2 26.3.1", "known_error": "In our tests against HSE06 with spin–orbit coupling, r²SCAN's mean masses were 8% off for the electrons of 12 semiconductors and 13% off for the holes of nine, which were mostly too light."}, "notes": ["A carrier's mass is the harmonic mean over directions.", "The distance to the next band is the least at one k-point, among the states within 0.1 eV of the edge.", "The remaining notes are on the crystal's structure and ground state.", "The gap in r²SCAN is typically 20 to 30% too narrow, by our tests."], "structure": {"cell": {"a": 10.445, "c": 12.086}, "sites": [["Na", "18b", 0.0231, 0.4804, 0], ["P", "6a", 0, 0, 0.0174], ["Se", "18b", 0.102, 0.2319, 0.0784], ["S", "6a", 0, 0, 0.349]], "relaxed_in": "r²SCAN", "starting_structure": "a guess, made by putting other elements into another crystal's structure, and relaxing or resizing it with learned potentials"}, "values": {"electron_mass_mₑ": 0.61, "electron_masses_by_direction_mₑ": {"in the ab plane": 0.59, "along c": 0.66}, "electron_density_of_states_mass_mₑ": 0.6, "effective_density_of_conduction_states_at_300_K_per_cm3": 1.2e+19, "conduction_bottom_at": "Γ", "distance_to_the_next_conduction_band_eV": 0.95, "hole_mass_mₑ": 0.9, "hole_masses_by_direction_mₑ": {"in the ab plane": 0.68, "along c": 2.4}, "hole_density_of_states_mass_mₑ": 0.98, "effective_density_of_valence_states_at_300_K_per_cm3": 2.4e+19, "valence_top_at": "Γ", "distance_to_the_next_valence_band_eV": 0.12}, "ground_state": {"method": "r²SCAN", "program": "dft", "energy_above_hull_meV_per_atom": 0, "magnetic_order": "none"}, "run_times": {"this_property": ["r²SCAN single point with band energies (16 atoms, 32 k-points, bands at 23 k-points): 28 s on 4 vCPUs (Intel Xeon).", "r²SCAN single point with band energies, 4 runs (16 atoms, 32 k-points): from 10 s (bands at 86 k-points) to 59 s (bands at 320 k-points) on 16 vCPUs, summing to 2.0 min.", "BoltzTraP2, band interpolation and Boltzmann transport (16 atoms, 4 bands, 167 irreducible k-points): 3 s on 4 vCPUs (AMD EPYC).", "Together these used 34 vCPU-minutes."]}}